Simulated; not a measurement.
{"material": "amorphous Si₉₁Ta₉ oxide", "family": "silicate, aluminate and oxynitride glasses", "design": {"Al": 0, "Mg": 0, "Sr": 0, "La": 0, "Y": 0, "Sc": 0, "Ta": 9, "Ti": 0, "nitrogen": 0}, "nominal_atomic_percent": {"Si": 29.89, "Ta": 2.96, "O": 67.16}, "method": "One small cell of this glass, which a learned potential quenched from the melt. r²SCAN in the DFT code relaxed the atoms without spin, in a cell whose volume the potential had set, and HSE06 was run on the result. A gap lies between a cell's highest filled and lowest empty levels at Γ, so tail and defect states count. The formation energy is from the elements' crystals and O₂ and N₂ molecules, with no correction. The quench is many orders of magnitude faster than any real melt's, and the glass has no hydrogen or pores, so a deposited film may be denser or lighter. This composition may crystallise or unmix when it is really melted.", "check_against_measurements": "None of these values has been checked against measurements.", "atoms_in_the_cell": {"O": 53, "Si": 24, "Ta": 2}, "shows_crystalline_order": false, "formation_energy_ev_per_atom": -2.92, "r2scan_gap_ev": 4.643, "hse06_gap_ev": 5.862, "relaxation": {"converged": true, "steps": 5, "energy_change_ev": -0.074, "largest_force_left_ev_per_angstrom": 0.031}, "structure_from_the_learned_potential": {"cubic_cell_side_angstrom": 10.694, "positions_angstrom": {"O": [[9.54, 1.636, 0.054], [9.646, 9.091, 9.116], [5.022, 3.751, 4.41], [9.17, 0.941, 8.314], [2.839, 6.824, 3.408], [3.782, 9.299, 9.936], [0.144, 9.996, 6.931], [3.477, 2.599, 2.461], [5.216, 8.772, 7.7], [7.617, 7.892, 7.934], [1.7, 0.138, 4.292], [3.385, 9.966, 6.133], [6.518, 6.401, 2.016], [1.319, 8.066, 5.279], [3.757, 1.576, 4.871], [5.503, 6.356, 8.625], [9.07, 3.56, 9.082], [8.791, 7.909, 2.663], [5.467, 10.232, 1.286], [0.258, 6.527, 3.427], [3.264, 0.643, 8.403], [8.725, 3.72, 4.619], [0.841, 0.249, 9.288], [9.426, 4.871, 6.939], [4.62, 4.923, 1.816], [1.993, 8.366, 7.802], [5.417, 3.728, 8.538], [6.644, 4.445, 0.038], [5.735, 1.41, 3.176], [6.967, 9.729, 3.461], [8.698, 6.32, 4.777], [1.218, 8.846, 2.76], [7.103, 2.026, 9.675], [0.362, 0.601, 2.038], [6.969, 3.773, 2.524], [6.194, 8.411, 10.145], [6.882, 4.888, 6.036], [2.38, 3.923, 0.327], [3.17, 5.1, 8.854], [4.272, 9.985, 3.662], [9.118, 5.136, 2.426], [4.344, 7.959, 1.406], [1.824, 2.714, 8.775], [9.194, 2.366, 2.49], [2.574, 1.349, 0.236], [10.209, 7.515, 7.133], [4.795, 2.625, 0.166], [4.367, 5.118, 6.57], [9.78, 9.971, 3.912], [9.186, 6.299, 9.18], [5.304, 6.369, 4.456], [0.601, 4.928, 9.051], [8.618, 10.494, 1.669]], "Si": [[5.991, 3.172, 9.939], [1.435, 7.561, 3.736], [9.346, 6.511, 3.289], [2.115, 1.236, 9.381], [0.753, 8.476, 6.727], [4.952, 9.018, 0.329], [8.711, 2.041, 9.434], [4.525, 2.392, 3.699], [1.972, 4.19, 9.446], [3.264, 0.041, 4.735], [5.411, 5.007, 5.351], [8.455, 4.961, 5.648], [6.165, 7.825, 8.622], [9.161, 7.711, 8.373], [4.62, 5.093, 8.156], [10.271, 10.438, 8.413], [0.593, 10.259, 3.268], [9.752, 4.905, 8.548], [8.521, 3.722, 3.001], [9.589, 1.109, 1.558], [8.507, 9.487, 2.956], [5.633, 10.498, 2.888], [6.278, 4.874, 1.546], [3.317, 2.666, 0.849]], "Ta": [[4.603, 6.608, 2.683], [3.509, 9.504, 7.994]]}}, "structure_relaxed_by_dft": {"cubic_cell_side_angstrom": 10.694, "positions_angstrom": {"O": [[9.593, 1.654, 0.062], [9.609, 9.094, 9.104], [5.062, 3.73, 4.402], [9.185, 0.955, 8.333], [2.826, 6.847, 3.421], [3.783, 9.267, 9.935], [0.148, 10.0, 6.955], [3.488, 2.603, 2.455], [5.182, 8.749, 7.707], [7.595, 7.863, 7.936], [1.705, 0.132, 4.301], [3.378, 9.98, 6.148], [6.5, 6.434, 2.008], [1.277, 8.104, 5.263], [3.755, 1.581, 4.867], [5.487, 6.332, 8.636], [9.089, 3.576, 9.096], [8.792, 7.925, 2.664], [5.456, 10.227, 1.277], [0.248, 6.532, 3.428], [3.258, 0.628, 8.431], [8.723, 3.729, 4.612], [0.84, 0.203, 9.325], [9.434, 4.875, 6.932], [4.624, 4.927, 1.818], [1.981, 8.335, 7.794], [5.462, 3.704, 8.513], [6.625, 4.483, 0.023], [5.729, 1.405, 3.162], [6.969, 9.729, 3.443], [8.702, 6.323, 4.772], [1.21, 8.859, 2.749], [7.131, 2.035, 9.724], [0.371, 0.632, 2.066], [6.974, 3.807, 2.509], [6.184, 8.392, 10.148], [6.899, 4.895, 6.037], [2.366, 3.918, 0.319], [3.191, 5.027, 8.833], [4.28, 9.993, 3.673], [9.104, 5.157, 2.422], [4.354, 7.944, 1.415], [1.773, 2.675, 8.81], [9.171, 2.381, 2.481], [2.584, 1.347, 0.257], [10.185, 7.524, 7.129], [4.785, 2.652, 0.147], [4.38, 5.09, 6.55], [9.779, 9.984, 3.9], [9.193, 6.297, 9.175], [5.323, 6.338, 4.441], [0.63, 4.942, 9.008], [8.626, 10.514, 1.664]], "Si": [[6.007, 3.185, 9.939], [1.42, 7.575, 3.723], [9.338, 6.525, 3.285], [2.104, 1.207, 9.41], [0.737, 8.481, 6.726], [4.944, 8.998, 0.334], [8.734, 2.052, 9.453], [4.53, 2.385, 3.698], [1.973, 4.161, 9.434], [3.266, 0.046, 4.746], [5.437, 4.994, 5.34], [8.469, 4.966, 5.638], [6.138, 7.809, 8.626], [9.143, 7.709, 8.373], [4.639, 5.052, 8.138], [10.268, 10.435, 8.428], [0.598, 10.269, 3.275], [9.775, 4.914, 8.533], [8.52, 3.742, 3.001], [9.602, 1.124, 1.568], [8.513, 9.501, 2.946], [5.63, 10.5, 2.877], [6.297, 4.914, 1.537], [3.317, 2.68, 0.85]], "Ta": [[4.592, 6.591, 2.693], [3.476, 9.491, 8.006]]}}, "run_times": ["a learned potential's quench at 7 K/ps in LAMMPS, 4 melts to a run, 4 runs (399 to 402 atoms): 3,241 to 3,907 s each on 4 vCPUs (AMD EPYC).", "a learned potential's quench of 6 small cells in LAMMPS (79 atoms): 209 s on 4 vCPUs (AMD EPYC).", "r²SCAN relaxation, 6 runs (79 to 80 atoms): 22 to 82 s each on 16 vCPUs (AMD EPYC, Intel Xeon).", "r²SCAN single point, 6 runs (79 to 80 atoms): 5 to 14 s each on 16 vCPUs (AMD EPYC, Intel Xeon).", "HSE06 single point, 6 runs (79 to 80 atoms): 13 to 33 s each on 16 vCPUs (AMD EPYC, Intel Xeon)."]}